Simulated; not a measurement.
{"formula": "FrInBi2", "space_group": "C2/c", "property": "orbital make-up of the electronic states", "method": {"name": "r²SCAN+rVV10, with Löwdin's projections of the states", "program": "our DFT code", "known_error": "In our tests on 61 crystals, our DFT code and VASP agreed within 0.05 eV on a centre and 1 point on a share nine times in ten, but another choice of orbitals often changes a share by 10 to 60% of itself, and typically moves a centre by 0.1 eV, or by 0.3 for an early metal's d and 0.7 for a metal's p."}, "notes": ["Our DFT code projects the states on free atoms' orbitals, made orthogonal by Löwdin's method, and our own script averages over energy, so counts and shares are approximate.", "A shell's centre is the mean energy of the middle 80% of its filled states, over all its element's atoms, and its marks are the means around their 10% and 90% points. Its count includes its share of the bonds, so a formally empty shell has one too.", "Energies are from the Fermi level, and states are counted down to −17 eV. A shell may have gaps between its marks, so its centre is a mean and needn't be a level. Weight in a distant band can pull a mark far out, and the centre too.", "Densities of states are of both spins, and are converged to about 5%, except beside narrow peaks and in dips. Those at the Fermi level are averaged over about 0.1 eV, so beside a steep edge they take in its tail.", "The empty d shell of Fr isn't projected on, though those of Ca, Sr and Ba are. So the other atoms' figures take in part of that weight, and can read up to about a fifth higher than they would beside one of those three.", "The rest of the states lies in shells that aren't named, such as most elements' outer s, or in no orbital, as between the atoms. Most metals' empty p shells aren't projected on, so their neighbours' counts and shares take in part of that weight.", "These states are calculated without spin–orbit coupling, which would split Bi 6p and In 5p.", "The remaining notes are on the crystal's structure and ground state.", "Nearly all the compounds of Fr from which the hull is built are copies of like elements' compounds, so a missing competing phase is likelier than usual."], "caution": "The crystal's structure or ground state is in some doubt; see the notes after the results.", "values": {"filled_shells": {"In 5s": {"electrons_per_atom": 1.2, "centre_eV": -5.44, "lower_mark_eV": -9.4, "upper_mark_eV": -3.7}, "In 5p": {"electrons_per_atom": 1.9, "centre_eV": null, "lower_mark_eV": null, "upper_mark_eV": -0.8}, "Bi 6s": {"electrons_per_atom": 1.8, "centre_eV": -10.8, "lower_mark_eV": -11.9, "upper_mark_eV": -7.2}, "Bi 6p": {"electrons_per_atom": 3.5, "centre_eV": -2.19, "lower_mark_eV": -5.5, "upper_mark_eV": -0.7}}, "states_at_the_fermi_level_per_eV_per_atom": 0.044, "mean_states_per_eV_per_atom_in_ranges_from_the_fermi_level": {"−1.5 to 0 eV": 0.48, "−0.3 to 0 eV": 0.11, "0 to 0.3 eV": 0.037, "0 to 1.5 eV": 0.42}, "shares_at_the_fermi_level_percent": {"Bi 6p": 78, "In 5p": 11, "Bi 6s": 2, "In 5s": 2, "the rest": 7}, "states_at_the_fermi_level_per_eV_per_atom_of_its_element": {"In 5s": 0.003, "In 5p": 0.019, "Bi 6s": 0.002, "Bi 6p": 0.068}}, "structure": {"cell": {"a": 6.812, "b": 14.939, "c": 6.802, "beta": 111.43}, "sites": [["Fr", "4e", 0, 0.1057, 0.25], ["In", "4e", 0, 0.7457, 0.25], ["Bi", "8f", 0.1427, 0.3763, 0.1232]], "relaxed_in": "r²SCAN+rVV10", "starting_structure": "a guess, made by putting other elements into another crystal's structure, with its cell estimated from like compounds, by learned potentials and a fit to DFT's volumes"}, "ground_state": {"method": "r²SCAN+rVV10", "program": "our DFT code", "energy_above_hull_meV_per_atom": 3, "magnetic_order": "none"}, "notes_on_the_results": {"notes": ["Part of In 5p lies far down, among the s bands, which pull its lower mark down to −11.0 eV, and can pull its centre too, which comes out at −3.48 eV, so neither is given as a value.", "Within 1.5 eV of the Fermi level the density of states, per eV and atom and averaged over about 0.1 eV, is highest (0.76) at the lower end of that range. Within 1.5 eV of the Fermi level it is lowest (0.027) at +0.10 eV.", "The remaining notes are on the crystal's structure and ground state.", "The ground state's bands, in r²SCAN+rVV10, touch or overlap only slightly, and that functional can close a real gap.", "Spin–orbit coupling takes the ground state's density of states at the Fermi level from 0.04 to 0.19 per eV per atom."]}, "run_times": {"this_property": ["Our DFT code, r²SCAN+rVV10 single point with density of states (8 atoms, 6×6×6 k-mesh, 11×11×11 k-mesh for the density of states): 36 s on 16 vCPUs (AMD EPYC)."]}}